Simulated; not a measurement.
{"subject": "Diffusion of Ge along the Σ5 (310)[001] symmetric tilt boundary of Rh (fcc)", "series": ["Solutes and the host's own atoms diffusing along the Σ5 (310)[001] symmetric tilt boundary of Rh (fcc), in which the moving element changes", "Diffusion of Ge along grain boundaries of Rh (fcc), in which the boundary changes", "Diffusion of Ge along the Σ5 (310)[001] symmetric tilt boundary of metals, in which the host changes"], "method": "Plane-wave PAW r²SCAN, at a cutoff of 450 eV, with no spin–orbit coupling, zero-point energy, tunnelling or entropy. The periodic cell has 152 sites and one defect, 9.7 Å from its images. Its size is fixed, as are the atoms at its second boundary, 11.8 Å away. The perfect crystal's cell has 108 sites, and meshes that are about as dense. A learned potential proposed the defect's forms and the hops between them, some of several atoms at once, within about 4.5 Å of the boundary. An optimiser of ours then relaxed on r²SCAN's forces the forms that might be lowest, and the forms and saddles of the lowest routes, aiming at 0.03 eV/Å, on 4 k-points and with a Gaussian smearing of 0.25 eV. Those runs had no spin. It passed by those of the host's hops that the potential, corrected by the case's DFT results, put about 0.3 eV or more under their route's top. Hops in which atoms pass from site to site in a ring round the cell were left out. Each relaxed hop was traced from end to end, in steps that move no atom by more than about 1 Å, so a short one may have no points but its ends and its top. No frequencies were calculated. Each energy is a single point on 28 k-points, with a search for lower electronic states, extrapolated from a smearing of 0.15 eV. There the program solves a few k-points and interpolates to the rest, and the search's trials take a coarser mesh. The other methods are such single points on r²SCAN's deciding structures, on 28 k-points, scaled to their own volume of Rh: PBEsol (360 eV, lengths × 0.9943) and RPBE (360 eV, lengths × 1.0142). Lengths, charges and moments are r²SCAN's. A route is a chain of hops that carries Ge on without end, at least partly along the named direction, and its migration barrier is its highest point over that defect's lowest form. A guest and its vacancy or extra atom travel together, within about half the cell's width, so routes on which they part are left out. Each activation energy counts from the lowest state in its own cell, so where the boundary binds the mover it can have a higher one than the crystal and still carry more. An activation energy adds the cost of forming that defect from the lowest state of Ge in the same cell, with the host's atoms taken from or given to the perfect crystal.", "known_errors": "In random cases without a gap, a second search, twice as hard and on another potential, changed the easiest direction's value by 0.03 eV on average (2% of the mean value), and by over 0.1 eV in 4 of 32, and the other direction's by 0.02 eV on average (1% of the mean value), and by over 0.1 eV in 3 of 32. In tests, mostly of metals' grain boundaries, a new search in a cell of about twice the area changed the easiest direction's value by 0.15 eV on average (8% of the mean value), and by over 0.1 eV in 7 of 12, and the other direction's by 0.13 eV on average (6% of the mean value), and by over 0.1 eV in 3 of 11. One ordered boundary or interface at 0 K isn't a real one, which is more disordered and has many routes.", "lab_check": "This sort missed its lab check, of activation energies in metals. Differences between guests in one metal were off by 0.41 eV, or 148% of their measured size. Differences between metals' self-diffusion were off by 0.50 eV, or 54% of their measured size. Most guests' measurements are of the triple product, which includes segregation, and were compared with the route's top over the guest in the perfect crystal. The median of three of our higher-energy boundaries stood for a polycrystal. Each was taken in its easiest direction, though a real polycrystal needs the harder ones too.", "clean_boundary": {"method": "r²SCAN", "crystal": "fcc", "sigma": 5, "disorientation_deg": 36.87, "energy_J_m2": 1.458, "excess_volume_A": 0.35, "work_of_separation_J_m2": 4.14, "roomiest_hole_radius_A": 2.08, "roomiest_hole_radius_in_the_bulk_A": 1.9, "repeat_in_coincidence_cells": 1, "found_by": "A search of 3,467 trials on interatomic potentials, ranked by the learned PET-MAD, varied the grains' slide, the boundary's number of atoms and its repeat, at the crystal's composition. r²SCAN relaxed the lowest candidates, and this is the lowest of those that ended soundly, or the simplest that ties with it."}, "doubts": ["Some of these results are doubtful; see the notes after them."], "in_the_perfect_crystal": [{"defect": "Ge on a site", "searched": {"PET-MAD": {"starts": 5, "forms": 1}, "r²SCAN": {"forms": 1}}, "forms": [{"form": "A", "Ge": {"neighbours_A": {"Rh": [2.68, 2.68, 2.68, 2.68, 2.68, 2.68, 2.68, 2.68, 2.68, 2.68, 2.68, 2.69]}, "next_atom_beyond_those_A": 3.8, "Voronoi_volume_A3": 13.7, "from_the_nearest_Rh_site_A": 0.0, "Bader_charge_e": 0.46}, "over_the_lowest_form_eV": {"r²SCAN": 0.0}}], "lowest_form_over_the_lowest_state_of_Ge_here_eV": {"r²SCAN": 0.0, "PBEsol": 0.0, "RPBE": 0.0}}, {"defect": "Ge in place of Rh, with one Rh vacancy", "searched": {"PET-MAD": {"starts": 20, "forms": 5, "paths": 13}, "r²SCAN": {"forms": 1, "paths": 2}}, "forms": [{"form": "A", "Ge": {"neighbours_A": {"Rh": [2.61, 2.61, 2.61, 2.61, 2.68, 2.68, 2.74, 2.74, 2.74, 2.74, 2.78]}, "next_atom_beyond_those_A": 3.7, "Voronoi_volume_A3": 14.8, "from_the_nearest_Rh_site_A": 0.11, "Bader_charge_e": 0.45}, "emptiest_Rh_site_before_it_was_emptied": {"neighbours_A": {"Rh": [2.69, 2.69, 2.69, 2.69, 2.69, 2.69, 2.69, 2.69, 2.69, 2.69, 2.69, 2.69]}, "next_atom_beyond_those_A": 3.8, "Voronoi_volume_A3": 13.7}, "nearest_atom_to_that_site_now_A": 2.58, "Ge_to_that_A": 2.58, "over_the_lowest_form_eV": {"r²SCAN": 0.0}}], "lowest_form_over_the_lowest_state_of_Ge_here_eV": {"r²SCAN": 1.6, "PBEsol": 1.81, "RPBE": 1.49}, "main_hops": [{"hop": 1, "between_forms": ["A", "A"], "atoms_that_move_A": [["Ge", 2.47]], "Ge_at_the_top": {"neighbours_A": {"Rh": [2.38, 2.38, 2.38, 2.38]}, "next_atom_beyond_those_A": 2.97, "Voronoi_volume_A3": 16.8, "Bader_charge_e": 0.61}, "top_over_its_two_ends_eV": {"r²SCAN": [0.44, 0.44]}, "top_over_the_lowest_form_eV": {"r²SCAN": 0.44}}, {"hop": 2, "between_forms": ["A", "A"], "atoms_that_move_A": [["Rh", 2.61]], "Rh_at_the_top": {"neighbours_A": {"Ge": [2.36], "Rh": [2.46, 2.48, 2.62, 2.77, 2.77]}, "next_atom_beyond_those_A": 3.12, "Voronoi_volume_A3": 17.3, "Bader_charge_e": -0.04}, "top_over_its_two_ends_eV": {"r²SCAN": [1.48, 1.48]}, "top_over_the_lowest_form_eV": {"r²SCAN": 1.48}}], "lowest_route_in_any_direction": {"hops_in_a_repeat": 4, "repeat_A": 2.69, "highest_hop": 2, "migration_barrier_eV": {"r²SCAN": 1.48, "PBEsol": 1.63, "RPBE": 1.37}}}, {"defect": "Ge as an interstitial, or on a site beside an interstitial Rh atom", "not_calculated": "The learned potential put this defect's forms, and any routes that it found, over 1 eV above another's."}], "at_the_boundary": [{"defect": "Ge on a site", "searched": {"PET-MAD": {"starts": 23, "forms": 7}, "r²SCAN": {"forms": 2}}, "forms": [{"form": "A", "Ge": {"height_A": 0.62, "neighbours_A": {"Rh": [2.4, 2.53, 2.54, 2.57, 2.58, 2.68, 2.68, 2.71, 2.72]}, "next_atom_beyond_those_A": 3.25, "Voronoi_volume_A3": 13.9, "from_the_nearest_Rh_site_A": 0.05, "Bader_charge_e": 0.4}, "over_the_lowest_form_eV": {"r²SCAN": 0.0}}, {"form": "B", "Ge": {"height_A": 1.87, "neighbours_A": {"Rh": [2.41, 2.54, 2.54, 2.54, 2.57, 2.58, 2.69, 2.7, 2.78, 2.79]}, "next_atom_beyond_those_A": 3.58, "Voronoi_volume_A3": 13.9, "from_the_nearest_Rh_site_A": 0.12, "Bader_charge_e": 0.49}, "over_the_lowest_form_eV": {"r²SCAN": 0.02}}], "lowest_form_over_the_lowest_state_of_Ge_here_eV": {"r²SCAN": 0.0, "PBEsol": 0.0, "RPBE": 0.0}}, {"defect": "Ge in place of Rh, with one Rh vacancy", "searched": {"PET-MAD": {"starts": 167, "forms": 151, "paths": 419}, "r²SCAN": {"forms": 14, "paths": 14, "further_tops_looked_at": 17}}, "forms": [{"form": "A", "Ge": {"height_A": 0.62, "neighbours_A": {"Rh": [2.45, 2.45, 2.47, 2.54, 2.54, 2.7, 2.74, 2.96, 2.97]}, "next_atom_beyond_those_A": 3.49, "Voronoi_volume_A3": 15.0, "from_the_nearest_Rh_site_A": 0.42, "Bader_charge_e": 0.42}, "emptiest_Rh_site_before_it_was_emptied": {"height_A": 1.77, "neighbours_A": {"Rh": [2.45, 2.6, 2.63, 2.63, 2.64, 2.64, 2.67, 2.67, 2.72, 2.72]}, "next_atom_beyond_those_A": 3.56, "Voronoi_volume_A3": 14.3}, "nearest_atom_to_that_site_now_A": 2.2, "Ge_to_that_A": 2.22, "over_the_lowest_form_eV": {"r²SCAN": 0.0}}, {"form": "B", "Ge": {"height_A": 1.87, "neighbours_A": {"Rh": [2.39, 2.52, 2.54, 2.55, 2.56, 2.57, 2.69, 2.71, 2.8, 2.88]}, "next_atom_beyond_those_A": 3.56, "Voronoi_volume_A3": 13.9, "from_the_nearest_Rh_site_A": 0.13, "Bader_charge_e": 0.49}, "emptiest_Rh_site_before_it_was_emptied": {"height_A": 1.77, "neighbours_A": {"Rh": [2.45, 2.6, 2.63, 2.63, 2.64, 2.64, 2.67, 2.67, 2.72, 2.72]}, "next_atom_beyond_those_A": 3.56, "Voronoi_volume_A3": 14.3}, "nearest_atom_to_that_site_now_A": 2.17, "Ge_to_that_A": 3.79, "over_the_lowest_form_eV": {"r²SCAN": 0.19}}, {"form": "C", "Ge": {"height_A": 0.28, "neighbours_A": {"Rh": [2.53, 2.54, 2.6, 2.61, 2.73, 2.74, 2.75, 2.76, 2.93]}, "next_atom_beyond_those_A": 3.39, "Voronoi_volume_A3": 16.4, "from_the_nearest_Rh_site_A": 0.38, "Bader_charge_e": 0.38}, "emptiest_Rh_site_before_it_was_emptied": {"height_A": 1.77, "neighbours_A": {"Rh": [2.45, 2.6, 2.63, 2.63, 2.64, 2.64, 2.67, 2.67, 2.72, 2.72]}, "next_atom_beyond_those_A": 3.56, "Voronoi_volume_A3": 14.3}, "nearest_atom_to_that_site_now_A": 2.1, "Ge_to_that_A": 2.1, "over_the_lowest_form_eV": {"r²SCAN": 0.29}}, {"form": "D", "Ge": {"height_A": 0.63, "neighbours_A": {"Rh": [2.38, 2.5, 2.52, 2.55, 2.55, 2.65, 2.73, 2.73, 2.74]}, "next_atom_beyond_those_A": 3.26, "Voronoi_volume_A3": 13.8, "from_the_nearest_Rh_site_A": 0.06, "Bader_charge_e": 0.43}, "emptiest_Rh_site_before_it_was_emptied": {"height_A": 0.58, "neighbours_A": {"Rh": [2.45, 2.59, 2.59, 2.6, 2.61, 2.7, 2.7, 2.72, 2.72]}, "next_atom_beyond_those_A": 3.22, "Voronoi_volume_A3": 14.4}, "nearest_atom_to_that_site_now_A": 2.23, "Ge_to_that_A": 4.99, "over_the_lowest_form_eV": {"r²SCAN": 0.29}}, {"form": "E", "Ge": {"height_A": 1.88, "neighbours_A": {"Rh": [2.4, 2.51, 2.51, 2.52, 2.55, 2.58, 2.7, 2.75, 2.89]}, "next_atom_beyond_those_A": 3.56, "Voronoi_volume_A3": 14.9, "from_the_nearest_Rh_site_A": 0.13, "Bader_charge_e": 0.48}, "emptiest_Rh_site_before_it_was_emptied": {"height_A": 2.27, "neighbours_A": {"Rh": [2.59, 2.59, 2.67, 2.67, 2.68, 2.68, 2.69, 2.7, 2.71, 2.71, 2.73]}, "next_atom_beyond_those_A": 3.31, "Voronoi_volume_A3": 14.2}, "nearest_atom_to_that_site_now_A": 2.39, "Ge_to_that_A": 2.66, "over_the_lowest_form_eV": {"r²SCAN": 0.32}}, {"form": "F", "Ge": {"height_A": 1.07, "neighbours_A": {"Rh": [2.37, 2.4, 2.46, 2.49, 2.49, 2.55, 2.93, 2.93]}, "next_atom_beyond_those_A": 3.42, "Voronoi_volume_A3": 15.4, "from_the_nearest_Rh_site_A": 1.69, "Bader_charge_e": 0.51}, "emptiest_Rh_site_before_it_was_emptied": {"height_A": 1.77, "neighbours_A": {"Rh": [2.45, 2.6, 2.63, 2.63, 2.64, 2.64, 2.67, 2.67, 2.72, 2.72]}, "next_atom_beyond_those_A": 3.56, "Voronoi_volume_A3": 14.3}, "nearest_atom_to_that_site_now_A": 2.03, "Ge_to_that_A": 2.03, "host_atoms_well_off_their_sites": 1, "over_the_lowest_form_eV": {"r²SCAN": 0.47}}, {"form": "G", "Ge": {"height_A": 1.89, "neighbours_A": {"Rh": [2.41, 2.48, 2.53, 2.54, 2.54, 2.56, 2.62, 2.67, 2.69, 2.94]}, "next_atom_beyond_those_A": 3.57, "Voronoi_volume_A3": 13.4, "from_the_nearest_Rh_site_A": 0.2, "Bader_charge_e": 0.49}, "emptiest_Rh_site_before_it_was_emptied": {"height_A": 1.77, "neighbours_A": {"Rh": [2.45, 2.6, 2.63, 2.63, 2.64, 2.64, 2.67, 2.67, 2.72, 2.72]}, "next_atom_beyond_those_A": 3.56, "Voronoi_volume_A3": 14.3}, "nearest_atom_to_that_site_now_A": 1.61, "Ge_to_that_A": 3.91, "host_atoms_well_off_their_sites": 1, "over_the_lowest_form_eV": {"r²SCAN": 0.78}}, {"form": "H", "Ge": {"height_A": 0.49, "neighbours_A": {"Rh": [2.44, 2.46, 2.47, 2.51, 2.52, 2.53]}, "next_atom_beyond_those_A": 2.97, "Voronoi_volume_A3": 15.1, "from_the_nearest_Rh_site_A": 1.03, "Bader_charge_e": 0.49}, "emptiest_Rh_site_before_it_was_emptied": {"height_A": 0.58, "neighbours_A": {"Rh": [2.45, 2.59, 2.59, 2.6, 2.61, 2.7, 2.7, 2.72, 2.72]}, "next_atom_beyond_those_A": 3.22, "Voronoi_volume_A3": 14.4}, "nearest_atom_to_that_site_now_A": 1.55, "Ge_to_that_A": 3.97, "host_atoms_well_off_their_sites": 3, "over_the_lowest_form_eV": {"r²SCAN": 0.89}}], "lowest_form_over_the_lowest_state_of_Ge_here_eV": {"r²SCAN": 1.13, "PBEsol": 1.26, "RPBE": 1.04}, "main_hops": [{"hop": 1, "between_forms": ["B", "F"], "atoms_that_move_A": [["Ge", 2.05]], "Ge_at_the_top": {"height_A": 1.43, "neighbours_A": {"Rh": [2.32, 2.35, 2.41, 2.47, 2.67, 2.73]}, "next_atom_beyond_those_A": 2.99, "Voronoi_volume_A3": 15.6, "Bader_charge_e": 0.52}, "top_over_its_two_ends_eV": {"r²SCAN": [0.6, 0.32]}, "top_over_the_lowest_form_eV": {"r²SCAN": 0.79}}, {"hop": 2, "between_forms": ["one that isn't listed", "one that isn't listed"], "atoms_that_move_A": [["Rh", 2.58]], "Rh_at_the_top": {"height_A": 0.06, "neighbours_A": {"Ge": [2.37], "Rh": [2.58, 2.63, 2.71, 2.75, 2.81]}, "next_atom_beyond_those_A": 3.13, "Voronoi_volume_A3": 18.6, "Bader_charge_e": -0.08}, "top_over_the_lowest_form_eV": {"r²SCAN": 0.97}}, {"hop": 3, "between_forms": ["H", "D"], "atoms_that_move_A": [["Rh", 1.43], ["Ge", 1.05], ["Rh", 1.03], ["Rh", 0.93]], "Ge_at_the_top": {"height_A": 0.56, "neighbours_A": {"Rh": [2.41, 2.43, 2.43, 2.48, 2.56, 2.58]}, "next_atom_beyond_those_A": 2.96, "Voronoi_volume_A3": 15.1, "Bader_charge_e": 0.53}, "top_over_its_two_ends_eV": {"r²SCAN": [0.08, 0.69]}, "top_over_the_lowest_form_eV": {"r²SCAN": 0.98}}, {"hop": 4, "between_forms": ["E", "G"], "atoms_that_move_A": [["Rh", 1.65]], "Rh_at_the_top": {"height_A": 1.57, "neighbours_A": {"Rh": [2.43, 2.49, 2.5, 2.66, 2.67, 2.82, 3.02], "Ge": [2.95]}, "next_atom_beyond_those_A": 3.17, "Voronoi_volume_A3": 16.9, "Bader_charge_e": 0.03}, "top_over_its_two_ends_eV": {"r²SCAN": [0.66, 0.2]}, "top_over_the_lowest_form_eV": {"r²SCAN": 0.98}}, {"hop": 5, "between_forms": ["E", "B"], "atoms_that_move_A": [["Rh", 2.69]], "Rh_at_the_top": {"height_A": 1.57, "neighbours_A": {"Rh": [2.43, 2.49, 2.5, 2.66, 2.67, 2.82, 3.02], "Ge": [2.94]}, "next_atom_beyond_those_A": 3.15, "Voronoi_volume_A3": 16.9, "Bader_charge_e": 0.03}, "top_over_its_two_ends_eV": {"r²SCAN": [0.66, 0.79]}, "top_over_the_lowest_form_eV": {"r²SCAN": 0.98}}, {"hop": 6, "between_forms": ["one that isn't listed", "one that isn't listed"], "atoms_that_move_A": [["Rh", 2.61]], "Rh_at_the_top": {"height_A": 0.17, "neighbours_A": {"Rh": [2.39, 2.49, 2.56, 2.68, 2.76, 2.86]}, "next_atom_beyond_those_A": 3.06, "Voronoi_volume_A3": 18.3, "Bader_charge_e": 0.03}, "top_over_the_lowest_form_eV": {"r²SCAN": 1.01}}, {"hop": 7, "between_forms": ["H", "C"], "atoms_that_move_A": [["Rh", 1.68], ["Rh", 1.41], ["Rh", 1.13], ["Ge", 0.91]], "Ge_at_the_top": {"height_A": 0.46, "neighbours_A": {"Rh": [2.41, 2.52, 2.53, 2.53, 2.54, 2.6, 2.73, 3.0]}, "next_atom_beyond_those_A": 3.13, "Voronoi_volume_A3": 14.9, "Bader_charge_e": 0.43}, "top_over_its_two_ends_eV": {"r²SCAN": [0.15, 0.76]}, "top_over_the_lowest_form_eV": {"r²SCAN": 1.04}}], "lowest_route_along_[001]": {"hops_in_a_repeat": 8, "repeat_A": {"[001]": 3.8, "[1-30]": 0.0}, "highest_hop": 4, "migration_barrier_eV": {"r²SCAN": 0.98, "PBEsol": 1.05, "RPBE": 0.9}}, "lowest_route_along_[1-30]": {"highest_hop": 7, "migration_barrier_eV": {"r²SCAN": 1.04, "PBEsol": 1.12, "RPBE": 0.94}}}, {"defect": "Ge as an interstitial, or on a site beside an interstitial Rh atom", "searched": {"PET-MAD": {"starts": 146, "forms": 42, "paths": 583}, "r²SCAN": {"forms": 9, "paths": 7, "further_tops_looked_at": 6}}, "forms": [{"form": "A", "Ge": {"height_A": 0.79, "neighbours_A": {"Rh": [2.36, 2.36, 2.41, 2.41, 2.5, 2.5, 2.51, 2.73]}, "next_atom_beyond_those_A": 3.1, "Voronoi_volume_A3": 12.7, "from_the_nearest_Rh_site_A": 1.68, "Bader_charge_e": 0.56}, "host_atoms_well_off_their_sites": 1, "over_the_lowest_form_eV": {"r²SCAN": 0.0}}, {"form": "B", "Ge": {"height_A": 1.86, "neighbours_A": {"Rh": [2.41, 2.46, 2.46, 2.51, 2.53, 2.56, 2.61, 2.66, 2.81, 3.13]}, "next_atom_beyond_those_A": 3.51, "Voronoi_volume_A3": 13.5, "from_the_nearest_Rh_site_A": 0.37, "Bader_charge_e": 0.51}, "Rh_atom_farthest_off_a_site": {"height_A": 1.0, "neighbours_A": {"Ge": [2.46], "Rh": [2.48, 2.52, 2.53, 2.57, 2.58, 2.58, 2.63, 2.8, 2.82]}, "next_atom_beyond_those_A": 3.5, "Voronoi_volume_A3": 13.4, "from_the_nearest_Rh_site_A": 1.74}, "Ge_to_that_A": 2.46, "host_atoms_well_off_their_sites": 2, "over_the_lowest_form_eV": {"r²SCAN": 0.56}}, {"form": "C", "Ge": {"height_A": 1.78, "neighbours_A": {"Rh": [2.47, 2.52, 2.63, 2.63, 2.64, 2.65, 2.68, 2.69, 2.7, 2.7]}, "next_atom_beyond_those_A": 3.65, "Voronoi_volume_A3": 14.2, "from_the_nearest_Rh_site_A": 0.05, "Bader_charge_e": 0.47}, "Rh_atom_farthest_off_a_site": {"height_A": 1.2, "neighbours_A": {"Rh": [2.45, 2.5, 2.51, 2.54, 2.61, 2.63, 2.73, 2.85, 2.87]}, "next_atom_beyond_those_A": 3.1, "Voronoi_volume_A3": 14.5, "from_the_nearest_Rh_site_A": 1.45}, "Ge_to_that_A": 4.56, "host_atoms_well_off_their_sites": 4, "over_the_lowest_form_eV": {"r²SCAN": 0.82}}, {"form": "D", "Ge": {"height_A": 1.08, "neighbours_A": {"Rh": [2.53, 2.54, 2.69, 2.69, 2.7, 2.72, 2.72, 2.72, 2.73, 2.78]}, "next_atom_beyond_those_A": 3.49, "Voronoi_volume_A3": 15.2, "from_the_nearest_Rh_site_A": 0.1, "Bader_charge_e": 0.44}, "Rh_atom_farthest_off_a_site": {"height_A": 0.78, "neighbours_A": {"Rh": [2.42, 2.43, 2.45, 2.48, 2.51, 2.56, 2.58, 2.74, 2.94, 2.97]}, "next_atom_beyond_those_A": 3.25, "Voronoi_volume_A3": 13.2, "from_the_nearest_Rh_site_A": 1.76}, "Ge_to_that_A": 4.42, "host_atoms_well_off_their_sites": 2, "over_the_lowest_form_eV": {"r²SCAN": 1.21}}], "lowest_form_over_the_lowest_state_of_Ge_here_eV": {"r²SCAN": 0.42, "PBEsol": 0.52, "RPBE": 0.41}, "main_hops": [{"hop": 1, "between_forms": ["C", "B"], "atoms_that_move_A": [["Rh", 1.77], ["Rh", 1.64], ["Rh", 1.44], ["Rh", 1.23], ["Rh", 1.2], ["Rh", 0.8]], "Rh_at_the_top": {"height_A": 1.07, "neighbours_A": {"Rh": [2.65, 2.66, 2.71, 2.72, 2.72, 2.73, 2.73, 2.74, 2.74, 2.74], "Ge": [2.66]}, "next_atom_beyond_those_A": 3.51, "Voronoi_volume_A3": 14.8, "Bader_charge_e": -0.04}, "top_over_its_two_ends_eV": {"r²SCAN": [0.19, 0.45]}, "top_over_the_lowest_form_eV": {"r²SCAN": 1.01}}, {"hop": 2, "between_forms": ["D", "one that isn't listed"], "atoms_that_move_A": [["Rh", 1.66], ["Rh", 1.49], ["Ge", 1.26], ["Rh", 1.12], ["Rh", 1.06]], "Ge_at_the_top": {"height_A": 1.02, "neighbours_A": {"Rh": [2.54, 2.57, 2.58, 2.61, 2.66, 2.7, 2.7, 2.76, 2.76, 2.83]}, "next_atom_beyond_those_A": 3.43, "Voronoi_volume_A3": 15.0, "Bader_charge_e": 0.45}, "top_over_the_lowest_form_eV": {"r²SCAN": 1.34}}, {"hop": 3, "between_forms": ["D", "A"], "atoms_that_move_A": [["Rh", 2.59], ["Rh", 2.13], ["Ge", 1.67], ["Rh", 1.17]], "Ge_at_the_top": {"height_A": 1.17, "neighbours_A": {"Rh": [2.56, 2.61, 2.65, 2.67, 2.68, 2.7, 2.71, 2.72, 2.73, 2.73, 2.74]}, "next_atom_beyond_those_A": 3.65, "Voronoi_volume_A3": 14.4, "Bader_charge_e": 0.43}, "top_over_its_two_ends_eV": {"r²SCAN": [0.14, 1.35]}, "top_over_the_lowest_form_eV": {"r²SCAN": 1.35}}], "lowest_route_along_[001]": {"hops_in_a_repeat": 6, "repeat_A": {"[001]": 3.8, "[1-30]": 0.0}, "highest_hop": 1, "migration_barrier_eV": {"r²SCAN": 1.01, "PBEsol": 1.03, "RPBE": 0.91}}, "lowest_route_along_[1-30]": {"hops_in_a_repeat": 6, "repeat_A": {"[001]": 0.0, "[1-30]": 6.01}, "highest_hop": 3, "migration_barrier_eV": {"r²SCAN": 1.35, "PBEsol": 1.33, "RPBE": 1.2}}}], "result": {"in the perfect crystal": {"carried_in_r²SCAN_by": "Ge in place of Rh, with one Rh vacancy", "activation_energy_eV": {"r²SCAN": 3.08, "PBEsol": 3.45, "RPBE": 2.86}}, "along [001]": {"carried_in_r²SCAN_by": "Ge as an interstitial, or on a site beside an interstitial Rh atom", "activation_energy_eV": {"r²SCAN": 1.43, "PBEsol": 1.54, "RPBE": 1.32}}, "along [1-30]": {"carried_in_r²SCAN_by": "Ge as an interstitial, or on a site beside an interstitial Rh atom", "activation_energy_eV": {"r²SCAN": 1.77, "PBEsol": 1.85, "RPBE": 1.61}}, "segregation_energy_eV_negative_if_bound": {"r²SCAN": -0.61, "PBEsol": -0.67, "RPBE": -0.58}, "easiest_top_over_the_lowest_state_in_the_perfect_crystal_eV": {"r²SCAN": 0.82, "PBEsol": 0.87, "RPBE": 0.74}, "easiest_direction_less_the_perfect_crystal_eV": {"r²SCAN": -1.65, "PBEsol": -1.91, "RPBE": -1.54}, "agreement": "The methods agree on the sign. In r²SCAN, PBEsol and RPBE the activation energy is lower along the boundary. They span 0.37 eV, or 19% of the largest.", "with_the_segregation_energy_counted": {"about": "That difference plus the segregation energy is the change in the activation energy of the flux of Ge, while it's dilute and in equilibrium with the perfect crystal. A strongly bound one soon fills its sites, and then gains less.", "easiest_direction_less_the_perfect_crystal_eV": {"r²SCAN": -2.26, "PBEsol": -2.57, "RPBE": -2.12}, "agreement": "The methods agree on the sign. In r²SCAN, PBEsol and RPBE that flux has a lower activation energy along the boundary. They span 0.45 eV, or 18% of the largest."}, "log10_rates": {"about": "The common logarithm of (kT/h) exp(−E/kT), per second, with that activation energy as E. The prefactor is assumed, and entropies and correlation are left out, so it may be off by a few powers of ten.", "at_100_C": {"easiest direction": {"r²SCAN": -6.4, "PBEsol": -7.9, "RPBE": -4.9, "spread": 3.0}, "perfect crystal": {"r²SCAN": -28.7, "PBEsol": -33.7, "RPBE": -25.7, "spread": 8.0}}, "at_400_C": {"easiest direction": {"r²SCAN": 2.4, "PBEsol": 1.6, "RPBE": 3.3, "spread": 1.7}, "perfect crystal": {"r²SCAN": -9.9, "PBEsol": -12.7, "RPBE": -8.3, "spread": 4.4}}}}, "structures": {"of": "Ge as an interstitial, or on a site beside an interstitial Rh atom, at the boundary, relaxed in r²SCAN", "cell_A": [[7.6012, 6.0093, 0.0], [-7.6012, 6.0093, 0.0], [0.0, 0.0, 23.541]], "boundary_at_z_A": 11.77, "symbols": "Rh Rh Rh Rh Rh Rh Rh Rh Rh Rh Rh Rh Rh Rh Rh Rh Rh Rh Rh Rh Rh Rh Rh Rh Rh Rh Rh Rh Rh Rh Rh Rh Rh Rh Rh Rh Rh Rh Rh Rh Rh Rh Rh Rh Rh Rh Rh Rh Rh Rh Rh Rh Rh Rh Rh Rh Rh Rh Rh Rh Rh Rh Rh Rh Rh Rh Rh Rh Rh Rh Rh Rh Rh Rh Rh Rh Rh Rh Rh Rh Rh Rh Rh Rh Rh Rh Rh Rh Rh Rh Rh Rh Rh Rh Rh Rh Rh Rh Rh Rh Rh Rh Rh Rh Rh Rh Rh Rh Rh Rh Rh Rh Rh Rh Rh Rh Rh Rh Rh Rh Rh Rh Rh Rh Rh Rh Rh Rh Rh Rh Rh Rh Rh Rh Rh Rh Rh Rh Rh Rh Rh Rh Rh Rh Rh Rh Rh Rh Rh Rh Rh Rh Ge", "lowest_form_A": [[-1.9, 8.8, 0.58], [-3.8, 6.89, 0.99], [-1.9, 11.11, 1.77], [-1.9, 8.11, 21.77], [-3.8, 9.9, 22.55], [-1.9, 11.8, 22.96], [1.9, 2.79, 0.58], [0.0, 0.88, 0.99], [1.9, 5.11, 1.77], [1.9, 2.1, 21.77], [0.0, 3.89, 22.55], [1.9, 5.79, 22.96], [1.9, 8.8, 0.58], [0.0, 6.89, 0.99], [1.9, 11.11, 1.77], [1.9, 8.11, 21.77], [0.0, 9.9, 22.55], [1.9, 11.8, 22.96], [5.7, 8.8, 0.58], [3.8, 6.89, 0.99], [5.7, 11.11, 1.77], [5.7, 8.11, 21.77], [3.8, 9.9, 22.55], [5.7, 11.8, 22.96], [-3.8, 9.31, 2.25], [-1.9, 7.51, 2.84], [-3.81, 11.7, 3.47], [-1.9, 9.89, 4.1], [-3.79, 8.1, 4.66], [-1.9, 6.3, 5.25], [-3.82, 10.5, 5.86], [-1.89, 8.69, 6.5], [-3.79, 6.9, 7.05], [-1.91, 11.1, 7.61], [-3.84, 9.28, 8.2], [-3.82, 11.72, 9.41], [-2.12, 9.9, 9.94], [-3.82, 8.07, 10.74], [-2.05, 6.06, 11.19], [-2.01, 9.26, 12.38], [-3.81, 11.15, 12.86], [-1.9, 6.93, 13.53], [-3.82, 8.73, 14.11], [-1.91, 10.54, 14.69], [-3.79, 6.33, 15.28], [-1.9, 8.14, 15.9], [-3.81, 9.93, 16.49], [-1.9, 11.72, 17.08], [-3.8, 7.52, 17.67], [-1.9, 9.32, 18.3], [-3.8, 11.12, 18.87], [-1.9, 6.9, 19.44], [-3.8, 8.71, 20.07], [-1.9, 10.52, 20.7], [-3.8, 6.31, 21.28], [0.0, 3.3, 2.25], [1.9, 1.5, 2.84], [-0.0, 5.69, 3.47], [1.9, 3.88, 4.09], [-0.0, 2.09, 4.64], [1.91, 0.3, 5.24], [-0.0, 4.49, 5.86], [1.88, 2.67, 6.46], [-0.0, 0.88, 7.03], [1.87, 5.1, 7.64], [-0.0, 3.27, 8.26], [1.89, 1.46, 8.88], [-0.0, 5.68, 9.53], [1.9, 3.84, 9.96], [-0.0, 2.1, 10.77], [1.93, 0.19, 11.19], [1.92, 3.21, 12.35], [-0.0, 5.05, 12.79], [1.91, 0.92, 13.57], [-0.0, 2.7, 14.05], [1.88, 4.51, 14.65], [-0.0, 0.33, 15.32], [1.89, 2.12, 15.91], [-0.0, 3.92, 16.47], [1.89, 5.71, 17.05], [-0.0, 1.52, 17.7], [1.9, 3.32, 18.3], [-0.0, 5.11, 18.87], [1.9, 0.9, 19.45], [-0.0, 2.7, 20.08], [1.9, 4.51, 20.7], [-0.0, 0.3, 21.29], [0.0, 9.3, 2.26], [1.9, 7.51, 2.84], [0.0, 11.7, 3.48], [1.9, 9.89, 4.1], [0.0, 8.09, 4.68], [1.89, 6.3, 5.25], [-0.0, 10.5, 5.86], [1.89, 8.69, 6.5], [-0.0, 6.9, 7.1], [1.9, 11.1, 7.61], [-0.0, 9.3, 8.29], [1.88, 7.48, 8.93], [-0.0, 11.76, 9.44], [2.12, 9.9, 9.94], [-0.0, 7.49, 11.69], [2.04, 6.06, 11.19], [2.0, 9.26, 12.38], [-0.0, 11.26, 12.88], [1.9, 6.93, 13.53], [-0.0, 8.76, 14.09], [1.9, 10.53, 14.69], [-0.0, 6.33, 15.26], [1.89, 8.14, 15.9], [-0.0, 9.93, 16.5], [1.89, 11.72, 17.08], [-0.0, 7.51, 17.67], [1.9, 9.32, 18.3], [-0.0, 11.12, 18.89], [1.9, 6.9, 19.44], [-0.0, 8.7, 20.07], [1.9, 10.52, 20.7], [0.0, 6.31, 21.28], [3.8, 9.31, 2.25], [5.7, 7.51, 2.84], [3.8, 11.7, 3.47], [5.7, 9.89, 4.09], [3.79, 8.1, 4.67], [5.69, 6.31, 5.24], [3.81, 10.5, 5.86], [5.72, 8.68, 6.46], [3.79, 6.9, 7.04], [5.72, 11.11, 7.64], [3.84, 9.28, 8.2], [5.71, 7.47, 8.88], [3.81, 11.72, 9.41], [5.69, 9.85, 9.96], [3.82, 8.07, 10.75], [5.67, 6.2, 11.19], [5.68, 9.22, 12.35], [3.8, 11.15, 12.86], [5.68, 6.92, 13.57], [3.81, 8.73, 14.1], [5.71, 10.52, 14.65], [3.79, 6.33, 15.28], [5.71, 8.13, 15.91], [3.8, 9.93, 16.49], [5.7, 11.72, 17.05], [3.8, 7.52, 17.67], [5.7, 9.33, 18.3], [3.8, 11.12, 18.87], [5.69, 6.9, 19.45], [3.8, 8.71, 20.07], [5.7, 10.52, 20.7], [3.8, 6.31, 21.28], [-1.88, 7.48, 8.93], [-0.0, 9.79, 10.98]], "top_of_the_easiest_route_A": [[-1.9, 8.8, 0.58], [-3.8, 6.89, 0.99], [-1.9, 11.11, 1.77], [-1.9, 8.11, 21.77], [-3.8, 9.9, 22.55], [-1.9, 11.8, 22.96], [1.9, 2.79, 0.58], [0.0, 0.88, 0.99], [1.9, 5.11, 1.77], [1.9, 2.1, 21.77], [0.0, 3.89, 22.55], [1.9, 5.79, 22.96], [1.9, 8.8, 0.58], [0.0, 6.89, 0.99], [1.9, 11.11, 1.77], [1.9, 8.11, 21.77], [0.0, 9.9, 22.55], [1.9, 11.8, 22.96], [5.7, 8.8, 0.58], [3.8, 6.89, 0.99], [5.7, 11.11, 1.77], [5.7, 8.11, 21.77], [3.8, 9.9, 22.55], [5.7, 11.8, 22.96], [-3.8, 9.31, 2.26], [-1.9, 7.52, 2.84], [-3.8, 11.71, 3.48], [-1.9, 9.9, 4.09], [-3.81, 8.11, 4.67], [-1.92, 6.33, 5.24], [-3.8, 10.52, 5.85], [-1.89, 8.7, 6.47], [-3.83, 6.92, 7.08], [-1.9, 11.14, 7.63], [-3.78, 9.31, 8.17], [-1.97, 7.49, 8.94], [-3.78, 11.88, 9.37], [-1.97, 9.88, 9.98], [-3.74, 7.78, 11.26], [-1.8, 6.09, 11.19], [-1.86, 9.24, 12.37], [-3.83, 11.06, 12.77], [-1.89, 6.89, 13.54], [-3.74, 8.69, 14.1], [-1.9, 10.51, 14.66], [-3.79, 6.29, 15.28], [-1.88, 8.1, 15.91], [-3.79, 9.91, 16.49], [-1.89, 11.69, 17.07], [-3.8, 7.5, 17.67], [-1.9, 9.3, 18.3], [-3.8, 11.1, 18.88], [-1.9, 6.89, 19.45], [-3.8, 8.7, 20.07], [-1.9, 10.51, 20.7], [-3.8, 6.3, 21.28], [-0.0, 3.3, 2.26], [1.9, 1.51, 2.85], [-0.0, 5.7, 3.47], [1.9, 3.9, 4.1], [0.0, 2.1, 4.68], [1.89, 0.31, 5.26], [-0.0, 4.52, 5.85], [1.88, 2.7, 6.51], [0.01, 0.92, 7.1], [1.91, 5.08, 7.68], [-0.03, 3.33, 8.2], [1.87, 1.6, 9.07], [0.0, 5.82, 9.39], [2.77, 3.9, 10.35], [0.33, 3.63, 10.67], [1.96, -0.02, 11.2], [1.92, 3.17, 12.53], [0.05, 5.12, 12.84], [1.9, 0.84, 13.57], [-0.04, 2.71, 14.13], [1.91, 4.48, 14.72], [-0.01, 0.27, 15.28], [1.91, 2.09, 15.91], [-0.0, 3.89, 16.51], [1.9, 5.69, 17.07], [0.0, 1.48, 17.67], [1.91, 3.3, 18.3], [0.0, 5.1, 18.89], [1.9, 0.88, 19.44], [0.0, 2.68, 20.07], [1.9, 4.5, 20.7], [0.0, 0.29, 21.28], [-0.0, 9.32, 2.25], [1.9, 7.51, 2.85], [-0.0, 11.71, 3.47], [1.89, 9.91, 4.09], [-0.01, 8.12, 4.65], [1.9, 6.32, 5.26], [-0.0, 10.53, 5.88], [1.87, 8.73, 6.46], [-0.02, 6.92, 7.03], [1.87, 11.16, 7.68], [-0.03, 9.31, 8.26], [1.87, 7.5, 8.84], [-0.02, 11.7, 9.52], [1.88, 9.84, 9.96], [-0.06, 8.13, 10.72], [1.91, 6.3, 11.22], [1.91, 9.07, 12.36], [0.03, 11.02, 12.8], [-0.02, 1.44, 11.77], [-0.0, 8.68, 14.08], [1.91, 10.46, 14.64], [-0.0, 6.29, 15.29], [1.91, 8.09, 15.9], [0.01, 9.9, 16.48], [1.9, 11.7, 17.05], [0.01, 7.5, 17.68], [1.91, 9.31, 18.3], [-0.0, 11.1, 18.86], [1.9, 6.89, 19.45], [0.0, 8.7, 20.07], [1.9, 10.51, 20.69], [0.0, 6.3, 21.29], [3.8, 9.32, 2.25], [5.7, 7.51, 2.84], [3.79, 11.71, 3.47], [5.69, 9.91, 4.1], [3.8, 8.12, 4.66], [5.7, 6.32, 5.25], [3.78, 10.53, 5.87], [5.69, 8.71, 6.48], [3.8, 6.93, 7.02], [5.68, 11.14, 7.6], [3.77, 9.3, 8.22], [5.76, 7.51, 8.91], [3.79, 11.72, 9.46], [5.56, 9.91, 9.91], [3.84, 8.16, 10.72], [5.55, 6.1, 11.19], [5.7, 9.28, 12.32], [3.8, 11.1, 12.82], [5.7, 6.91, 13.53], [3.83, 8.71, 14.07], [5.71, 10.51, 14.66], [3.81, 6.3, 15.24], [5.69, 8.1, 15.91], [3.8, 9.9, 16.48], [5.7, 11.69, 17.08], [3.8, 7.49, 17.67], [5.7, 9.3, 18.3], [3.81, 11.1, 18.86], [5.7, 6.89, 19.45], [3.8, 8.7, 20.07], [5.7, 10.51, 20.7], [3.8, 6.3, 21.29], [1.91, 6.86, 13.6]]}, "notes_on_the_results": {"doubts": ["For Ge as an interstitial, or on a site beside an interstitial Rh atom, at the boundary: its highest hop along [001] moves 6 atoms at once, by 8.1 Å in all, in a cell only 9.7 Å wide, so its barrier may depend on that width.", "For Ge as an interstitial, or on a site beside an interstitial Rh atom, at the boundary: its highest hop along [1-30] moves 4 atoms at once, by 7.6 Å in all, in a cell only 9.7 Å wide, so its barrier may depend on that width."]}, "run_times": ["search for forms and paths on the learned potential PET-MAD, 29 runs (107 to 153 atoms): 2 to 1,487 s each on 8 vCPUs (AMD EPYC, Intel Xeon).", "search for forms and paths on the learned potential PET-MAD, 3 runs (151 to 153 atoms): 56 to 2,557 s each on 16 vCPUs (Intel Xeon).", "force constants on the learned potential PET-MAD, from which DFT's optimiser starts, 21 runs (151 to 153 atoms): 57 to 182 s each on 8 vCPUs (AMD EPYC, Intel Xeon).", "r²SCAN relaxations of forms, paths and saddles in the DFT code, 27 runs (151 to 153 atoms): 12 to 124 s each on one H100.", "r²SCAN single point, with a search for lower electronic states, in the DFT code, 28 runs (107 to 153 atoms): 34 to 67 s each on one H100.", "PBEsol stresses of the perfect crystal, for its lattice, in the DFT code (1 atoms): 6 s on 16 vCPUs (AMD EPYC).", "PBEsol single point, with a search for lower electronic states, in the DFT code, 10 runs (151 to 153 atoms): 24 to 34 s each on one H100.", "RPBE stresses of the perfect crystal, for its lattice, in the DFT code (1 atoms): 5 s on 16 vCPUs (AMD EPYC).", "RPBE single point, with a search for lower electronic states, in the DFT code, 10 runs (151 to 153 atoms): 26 to 46 s each on one H100.", "r²SCAN single point, with a search for lower electronic states, in the DFT code, 2 runs (108 to 152 atoms): 39 to 40 s each on one H200.", "PBEsol single point, with a search for lower electronic states, in the DFT code (152 atoms): 24 s on one H200.", "RPBE single point, with a search for lower electronic states, in the DFT code (152 atoms): 23 s on one H200.", "r²SCAN relaxations of forms, paths and saddles in the DFT code, 4 runs (107 to 108 atoms): 132 to 488 s each on 8 vCPUs (AMD EPYC, AMD EPYC 9755).", "PBEsol single point, with a search for lower electronic states, in the DFT code, 4 runs (107 to 108 atoms): 139 to 458 s each on 8 vCPUs (AMD EPYC, AMD EPYC 9755).", "RPBE single point, with a search for lower electronic states, in the DFT code, 4 runs (107 to 108 atoms): 259 to 526 s each on 8 vCPUs (AMD EPYC, AMD EPYC 9755)."]}